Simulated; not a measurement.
{"reaction": "SiCl(CH3)3 + cyclo[OSiH2OSiH2] → Si(CH3)3(OSiH2OSiH2Cl)", "site": "cyclo[OSiH2OSiH2] stands for a siloxane ring of two Si. The surface is silica.", "what": "Exchange, which opens the ring. It breaks Si–Cl and Si–O, and makes Si–O and Si–Cl.", "about": "In area-selective deposition, unwanted growth often starts at a few sites or flaws of the surface that should stay bare. This is one first reaction at such a site, of a precursor, a fragment of one, an inhibitor, a co-reactant or a by-product. The second reactant is a small molecule that stands for one site of a surface, and its other groups only cap the bonds that would go on into the solid. It's free in the gas, so it lacks the solid's stiffness, crowding and neighbouring sites, and a cap that bends round and binds can set a value or a trend. Each molecule is taken as a monomer, though some dimerise, as many of Al's do. The entropies and rates are those of two free molecules, so they don't give a chance of sticking to a surface. The reaction was listed by rule, so the same pair may react faster in another way, and its molecules may never have been made. A complex may be held by a cap, and needn't be the lowest. Formulas show which atoms were joined at the start, and no multiple bonds.", "method": {"program": "PySCF 2.15.1, in Gaussian basis sets with density fitting. Elements beyond Kr have scalar-relativistic core potentials, and lighter ones no relativity.", "search": "The learned potential OrbMol-v2 searched each molecule's shapes, conformers and spins. It sought the path from random guesses with the bonds half made, and by drawing the free molecules together, and followed each saddle down on both sides. Isomers of one complex are taken to interconvert freely.", "structures": "The lowest few forms of each molecule and the lowest path's saddles were relaxed in ωB97X-D3(BJ), in def2-TZVP with def2-SVP on C and H. So were that path's intermediates, and the reactants' complex and the deepest one where the potential binds them by over 34 kJ/mol, in one whole spin. That functional also gave the harmonic vibrations (by finite differences), the dipoles, the Mayer bond orders and the Hirshfeld charges, whose free atoms are spherical, spin-restricted Hartree–Fock ones.", "energies": "Single points on those structures in def2-TZVPD, with no counterpoise correction. ωB97M-V is the main method, and each molecule has the spin that is lowest in it. Open shells are unrestricted, and so is a singlet saddle, pair's complex or molecule with a partly filled d shell, where ωB97X-D3(BJ) finds that lower. Those states were tested for stability only in that functional, from which the others start. The d⁰ molecules of Cr, Ru and Os were tested too, unless a doubt says otherwise, but are taken as open shells only where all four functionals prefer that by 8 kJ/mol or more, since exact exchange favours it. Other singlet molecules are restricted and untested. r²SCAN has no exact exchange, and usually puts barriers too low. Spin–orbit coupling is left out, but for the levels of free O, OH and halogen atoms, which are from separate first-order PBE0 runs in our DFT code.", "CCSD(T)": "On restricted Hartree–Fock orbitals with a frozen core, in def2-TZVPP, plus MP2's change on going to def2-QZVPP. It isn't extrapolated to a complete basis. Transition metals' outer s and p shells, and the d shells of Ga to Br and In to I, are correlated in these valence bases with no counterpoise correction, which overbinds their saddles and complexes (by up to 26 kJ/mol, or 39%, in a few tests in MP2).", "thermal_terms": "Ideal gases at 1 bar, of rigid rotors with unscaled harmonic vibrations, each in one conformer. The entropy of modes under about 100 cm⁻¹ is damped by Grimme's formula. All the methods share these terms.", "rates": "Transition-state theory from the free reactants over each saddle, with Eckart's tunnelling. That is in series with their meeting, as hard spheres 5 Å across, and with the products' parting, by detailed balance with such a meeting (or for a single product, with its falling apart at kT/h). They're forward rates, in the limit of high pressure, with any complex in a steady state. An error of 10 kJ/mol changes one eightfold at 300 °C. The shared entropies' error can be tenfold too, and isn't in the spread."}, "known_errors": ["Against measurements on small molecules, ωB97M-V missed three of our five marks. Its reaction enthalpies are off by 7 kJ/mol on average (8%) in 27 cases with no transition metal, which passed, and by 20 (24%) in 14 with one, which missed. Its 16 rates of abstraction are off threefold on average, which passed. Its 12 other rates are off twentyfold, and their changes between like cases by 106%, which missed. The worst are its only two of transition metals: Ti(NMe2)4 with NH3 is ten million times too slow, for no known reason, and Fe(CO)4 with H2, which changes spin, 20,000 times too fast. Its 20 activation energies are off by 7 kJ/mol (42%), which missed. In that order CCSD(T), which lacks that Ti case, is off by 6%, 16%, elevenfold, eightfold and 21%. Four more cases have no calculated rate. Nearly all the rates are of silanes and germanes, and none is of Mo, W, Ru, Rh or Ir, nor of an exchange between centres, a silylation, an addition to an oxo or a transfer of O.", "In 47 random cases with a rate, most of them small, a separate search from other random starts gave one over ten times higher in 1 (2%), by 300,000 times, and over ten times lower in 2.", "DFT refines only the potential's lowest saddle for a stage, unless that fails. ", "No site's model was checked against a measurement on a surface. So a small difference between two sites may be chance."], "molecules": {"SiCl(CH3)3": {"spin": "singlet", "reacting_bonds": ["Si–Cl 2.08 Å, order 1.09"], "charges_e": ["Si +0.39"], "dipole_D": 2.32, "symmetry_number": 3}, "cyclo[OSiH2OSiH2]": {"spin": "singlet", "reacting_bonds": ["Si–O 1.68 Å, order 1.06"], "charges_e": ["Si +0.50"], "dipole_D": 0.0, "symmetry_number": 4}, "Si(CH3)3(OSiH2OSiH2Cl)": {"spin": "singlet", "reacting_bonds": ["Si–O 1.66 Å, order 1.03", "Si–Cl 2.06 Å, order 1.11"], "charges_e": ["Si +0.45", "Si +0.43"], "dipole_D": 1.1, "symmetry_number": 1}}, "the_parted_bond_in_the_product": "Si–Cl 4.20 Å, order 0.00", "reaction_enthalpy_at_298_K_kJ_mol": {"ωB97M-V": -136.6, "PW6B95-D3(BJ)": -133.6, "PBE0-D3(BJ)": -136.9, "r²SCAN-D4": -138.2, "CCSD(T)": -138.7, "range": "5.1 kJ/mol, 4% of their mean size", "signs": "agree"}, "of_which_zero_point_kJ_mol": 3.9, "reaction_entropy_at_298_K_J_mol_K": -133.0, "ωB97M-V_reaction_free_energy_at_1_bar_kJ_mol": {"100 °C": -85.3, "200 °C": -69.7, "300 °C": -54.0, "400 °C": -38.2}, "paths": [{"whole_spin": "singlet", "tries": 128, "path": "The lowest found. A lower one may exist.", "stages": [{"imaginary_mode_cm-1": "150i", "enthalpy_over_the_free_reactants_at_298_K_kJ_mol": {"ωB97M-V": 66.0, "PW6B95-D3(BJ)": 62.5, "PBE0-D3(BJ)": 64.0, "r²SCAN-D4": 67.4, "CCSD(T)": 73.7, "range": "11.2 kJ/mol, 17% of their mean size", "signs": "agree"}, "of_which_zero_point_kJ_mol": 5.1, "entropy_at_298_K_J_mol_K": -167.6, "parting": ["Si–Cl 2.37 Å, order 0.64", "Si–O 1.74 Å, order 0.79"], "forming": ["Si–O 1.97 Å, order 0.51", "Si–Cl 2.47 Å, order 0.48"], "charge_on_the_first_reactants_atoms_e": 0.0, "structure_Å": "C 0.00 0.00 0.00; H 0.57 0.94 0.05; H -1.07 0.25 -0.01; H 0.25 -0.49 -0.95; Si 0.47 -1.07 1.45; C 2.34 -0.98 1.65; H 2.62 0.04 1.96; H 2.70 -1.67 2.43; H 2.87 -1.22 0.72; C -0.07 -0.35 3.11; H 0.61 0.46 3.42; H -0.04 -1.12 3.90; H -1.10 0.07 3.08; Cl 0.84 -3.20 0.48; O -1.24 -2.04 1.51; Si -2.88 -1.77 1.88; H -3.35 -0.47 1.36; H -3.14 -1.89 3.33; O -3.25 -3.08 0.98; Si -1.62 -3.43 0.53; H -1.60 -3.26 -0.93; H -1.39 -4.77 1.09"}]}], "rates": {"°C": [100, 200, 300, 400], "log10_rate_constant_cm3_per_molecule_and_s": {"ωB97M-V": [-24.5, -22.4, -21.1, -20.1], "PW6B95-D3(BJ)": [-24.0, -22.1, -20.8, -19.8], "PBE0-D3(BJ)": [-24.2, -22.2, -20.9, -19.9], "r²SCAN-D4": [-24.7, -22.6, -21.2, -20.2], "CCSD(T)": [-25.6, -23.3, -21.8, -20.7], "range": [1.6, 1.2, 1.0, 0.9]}, "ωB97M-V_log10_chance_per_collision": [-15.0, -13.0, -11.7, -10.7], "ωB97M-V_limited_at_300_°C_by": "a saddle", "ωB97M-V_tunnelling_factor_at_the_highest_saddle": [1.0, 1.0, 1.0, 1.0]}, "run_times": ["search over shapes, conformers and spins, with the learned potential OrbMol-v2, 3 runs (8 to 22 atoms): 16 to 139 s each on 4 vCPUs (AMD EPYC).", "ωB97X-D3(BJ) relaxations and vibrations, and single points in four functionals, in PySCF, 2 runs (8 to 14 atoms): 87 to 279 s each on 8 vCPUs (AMD EPYC, Intel Xeon).", "ωB97X-D3(BJ) relaxations and vibrations, and single points in four functionals, in PySCF (22 atoms): 1,785 s on 16 vCPUs (Intel Xeon).", "search for a reaction's path, with the learned potential OrbMol-v2, 2 runs (22 atoms): 398 to 643 s each on 16 vCPUs (AMD EPYC, Intel Xeon).", "ωB97X-D3(BJ) saddle search and vibrations, and single points in four functionals, in PySCF (22 atoms): 1,416 s on 16 vCPUs (AMD EPYC).", "CCSD(T) in a triple-zeta basis, and MP2 in that and a quadruple-zeta one, in PySCF, 2 runs (22 atoms): 4,364 to 5,189 s each on 32 vCPUs (AMD EPYC).", "CCSD(T) in a triple-zeta basis, and MP2 in that and a quadruple-zeta one, in PySCF (14 atoms): 504 s on 16 vCPUs (AMD EPYC).", "CCSD(T) in a triple-zeta basis, and MP2 in that and a quadruple-zeta one, in PySCF (8 atoms): 163 s on 8 vCPUs (AMD EPYC)."]}